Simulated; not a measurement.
{"material": "Pna2₁ ZnSiN₂(010) on Fd-3m Si(110)", "family": "junctions of semiconductors and insulators", "design": {"substrate": "Si", "film": "ZnSiN2", "fit": 1}, "method": "One abrupt interface between two stoichiometric slabs in vacuum, at 0 K, with the film strained to the substrate. Indices are on the axes of each space group's standard setting. Each crystal was relaxed beforehand in r²SCAN+rVV10 in VASP. The learned potential PET-MAD ranked its faces and endings, and with D3 chose the arrangement, and but for magnetic metals and some other magnets set the film's thinning and inner displacements and each slab's far face, which DFT holds as they are. r²SCAN+rVV10 in our DFT code (PAW, 480 eV, dipole correction) relaxed up to 6 Å on each side of the interface, and the same atoms of each slab alone, for up to three pairs of endings. The values are those of the pair with the highest work of separation less the cost of its two cuts, which is the potential's less what the bare slabs gain in DFT. Band edges are those of the unstrained bulk crystals in HSE06, plus any spin–orbit shift from r²SCAN in VASP, lined up by the atoms' potentials in each slab's middle, and followed to the interface along any field there.", "check_against_measurements": {"summary": "The valence offsets were compared with published measurements on 103 pairs, whatever face was measured, and the conduction offsets on 40, many of them derived from measured gaps. They were 0.91 and 0.93 eV off (root mean square). Half of the valence offsets were within 0.38 eV, but 19 missed by over 1 eV, and the worst by 3.9 eV. Sorted afterwards, those with a face that is said to be made neutral by a partly filled plane, or with a warning of a field, did no better than predicting no change, and those with a gap of over 6 eV were about 1.2 eV off. The work and the dipole are unchecked. About a fifth of the library was added after this comparison: most of its magnets, ordered alloys and semimetals, every crystal of over 24 atoms, and those with Pr, Nd or a noble gas.", "properties": {"valence offset": {"bar": "missed, with a mean error in a change of 0.92 eV, against a bar of 0.35 and 1.76 for predicting no change", "least_change_taken_as_resolved": "0.95 eV"}, "conduction offset": {"bar": "missed, with a mean error in a change of 0.70 eV, against a bar of 0.35 and 1.42 for predicting no change", "least_change_taken_as_resolved": "0.95 eV"}}}, "known_limit": "Our DFT code often warns that a k-mesh, which is shifted off Γ, lacks the crystal's symmetry. For 107 bulk crystals with that warning, the HSE06 gaps were within 0.1 eV of VASP's. Its effect on the slabs is untested.", "warnings": ["Nothing tests how far the two crystals would react in time, or whether this interface could be grown. Other faces, endings or oxygen contents can give very different values."], "caution": "Some of these results are doubtful; see the notes after them.", "substrate": {"formula": "Si", "space_group": "Fd-3m", "lattice_lengths_A": [5.431, 5.431, 5.431], "face": "(110)", "cells_in_the_ending": 1, "outer_planes_before_relaxing": "Si₂, Si₂ at 1.9 Å", "hse06_gap_eV": 1.12, "r2scan_rvv10_gap_without_spin_orbit_coupling_eV": 0.72, "spin_orbit_coupling_included": false, "bare_ionisation_energy_eV": 5.52, "bare_electron_affinity_eV": 4.41}, "film": {"formula": "ZnSiN2", "space_group": "Pna2_1", "lattice_lengths_A": [5.229, 6.244, 5.019], "face": "(010)", "cells_in_the_ending": 1, "outer_planes_before_relaxing": "ZnSiN, N at 0.3 Å, ZnSiN at 1.7 Å, N at 1.9 Å", "on_the_relaxed_bare_face": "each element's outermost atom lies at a depth of 0.0 Å for N, 0.3 Å for Zn and 0.5 Å for Si", "note": "The lattice lengths are the unstrained crystal's, and the bare levels the strained film's.", "hse06_gap_eV": 4.88, "r2scan_rvv10_gap_without_spin_orbit_coupling_eV": 3.86, "spin_orbit_coupling_included": true, "bare_ionisation_energy_eV": 7.34, "bare_electron_affinity_eV": 2.46}, "fit": "3 cells of ZnSiN₂(010) on 4 of Si(110), with [100] along [001], in 83.4 Å² and 248 atoms; the film is strained by +3.9% and +2.0% in the plane and −1.7% along its normal", "values": {"valence_offset_eV": -2.33, "conduction_offset_eV": 1.43, "work_of_separation_J_per_m2": 2.55, "shortest_distance_across_A": 1.78, "interface_dipole_eV": -0.52, "alignment": "straddling (type I), with the lower conduction edge in Si and the higher valence edge in Si"}, "standard_errors": {}, "definitions": {"valence_offset_eV": "The film's valence edge less the substrate's.", "conduction_offset_eV": "The film's conduction edge less the substrate's.", "work_of_separation_J_per_m2": "The energy to part the interface into two relaxed slabs, with the film still strained.", "shortest_distance_across_A": "The shortest distance between an atom of the substrate and one of the film.", "interface_dipole_eV": "How far joining raises the film's levels against the substrate's, from where a common vacuum level puts them."}, "search": ["the learned potential PET-MAD, with D3's dispersion, relaxed 32 placings of 2 pairs of endings, and has a work of separation of 2.49 J/m² for this one", "Si ends, before relaxing and in one cell of its face, in Si₂, Si₂ at 1.9 Å", "ZnSiN₂ ends, before relaxing and in one cell of its face, in ZnSiN, N at 0.3 Å, ZnSiN at 1.7 Å, N at 1.9 Å", "the far face of Si, away from the interface, is capped with hydrogen, which the count of atoms includes"], "other_endings": ["in the same DFT with ZnSiN₂ ending in another arrangement of the same planes, which ranks 0.28 J/m² behind: valence offset −2.31 eV, conduction offset +1.45 eV, dipole −0.52 eV and work of separation 2.34 J/m², with a bare ionisation energy of 7.32 eV for ZnSiN₂ and N–Si nearest across (its joined cell's furthest atom, of Si, moved 0.62 Å; less sure, for states deep in a bare slab's gap)"], "bonding": "shortest distance across 1.78 Å (N–Si, the film's atom first); contacts within 1.17 times their covalent radii and 0.7 Å of both atoms' shortest: N–Si 6.0 per nm² at 1.78–1.94 Å, Zn–Si 2.4 per nm² at 2.27–2.40 Å, Si–Si 3.6 per nm² at 2.31–2.40 Å", "structure": {"cell_A": [[0.0, 5.431, 0.0], [-15.361, 0.0, 0.0], [0.0, 0.0, 56.0]], "symbols": "Si Si Si Si Si Si Si Si Si Si Si Si Si Si Si Si Si Si Si Si Si Si Si Si H H Si Si Si Si Si Si Si Si Si Si Si Si Si Si Si Si Si Si Si Si Si Si Si Si H H Si Si Si Si Si Si Si Si Si Si Si Si Si Si Si Si Si Si Si Si Si Si Si Si H H Si Si Si Si Si Si Si Si Si Si Si Si Si Si Si Si Si Si Si Si Si Si Si Si H H N Si Zn N N Zn Si N N Si Zn N N Zn Si N N Si Zn N N Zn Si N N Si Zn N N Zn Si N N Si Zn N N Zn Si N N Si Zn N N Zn Si N N Si Zn N N Zn Si N N Si Zn N N Zn Si N N Si Zn N N Zn Si N N Si Zn N N Zn Si N N Si Zn N N Zn Si N N Si Zn N N Zn Si N N Si Zn N N Zn Si N N Si Zn N N Zn Si N N Si Zn N N Zn Si N N Si Zn N N Zn Si N N Si Zn N N Zn Si N N Si Zn N N Zn Si N", "substrate_atoms": 104, "positions_from_the_learned_potential_A": [[-11.51, 1.35, 8.74], [-9.59, 0.02, 8.74], [-9.59, 4.08, 10.64], [-11.52, 2.72, 10.64], [-11.52, 1.36, 12.55], [-9.6, 0.0, 12.55], [-9.6, 4.07, 14.47], [-11.52, 2.72, 14.47], [-11.52, 1.36, 16.39], [-9.6, 0.0, 16.39], [-9.6, 4.07, 18.31], [-11.52, 2.72, 18.31], [-11.52, 1.36, 20.23], [-9.6, 0.0, 20.23], [-9.6, 4.07, 22.15], [-11.52, 2.72, 22.15], [-11.52, 1.36, 24.07], [-9.6, 0.0, 24.07], [-9.58, 4.07, 26.05], [-11.49, 2.72, 26.01], [-11.54, 1.33, 27.92], [-9.63, 5.41, 28.02], [-9.43, 4.46, 30.19], [-11.92, 2.37, 30.0], [-11.51, 2.22, 7.52], [-9.59, 4.58, 7.52], [-7.67, 1.35, 8.74], [-5.75, 0.02, 8.74], [-5.75, 4.08, 10.64], [-7.67, 2.72, 10.64], [-7.68, 1.36, 12.55], [-5.76, 0.0, 12.55], [-5.76, 4.07, 14.47], [-7.68, 2.72, 14.47], [-7.68, 1.36, 16.39], [-5.76, 0.0, 16.39], [-5.76, 4.07, 18.31], [-7.68, 2.72, 18.31], [-7.68, 1.36, 20.23], [-5.76, 0.0, 20.23], [-5.76, 4.07, 22.15], [-7.68, 2.72, 22.15], [-7.68, 1.36, 24.07], [-5.76, 0.0, 24.07], [-5.79, 4.07, 26.01], [-7.68, 2.67, 26.05], [-7.68, 1.31, 28.02], [-5.75, 5.32, 28.02], [-5.66, 3.94, 30.02], [-7.74, 2.68, 29.96], [-7.67, 2.22, 7.52], [-5.75, 4.58, 7.52], [-3.83, 1.35, 8.74], [-1.91, 0.02, 8.74], [-1.91, 4.08, 10.64], [-3.83, 2.72, 10.64], [-3.84, 1.36, 12.55], [-1.92, 0.0, 12.55], [-1.92, 4.07, 14.47], [-3.84, 2.72, 14.47], [-3.84, 1.36, 16.39], [-1.92, 0.0, 16.39], [-1.92, 4.07, 18.31], [-3.84, 2.72, 18.31], [-3.84, 1.36, 20.23], [-1.92, 0.0, 20.23], [-1.92, 4.07, 22.15], [-3.84, 2.72, 22.15], [-3.84, 1.36, 24.07], [-1.92, 0.0, 24.07], [-1.94, 4.06, 25.93], [-3.88, 2.73, 25.99], [-3.89, 1.33, 27.88], [-1.92, 0.12, 27.71], [-1.96, 4.22, 29.56], [-3.5, 2.56, 29.82], [-3.83, 2.22, 7.52], [-1.91, 4.58, 7.52], [-15.35, 1.35, 8.74], [-13.43, 0.02, 8.74], [-13.43, 4.08, 10.64], [-15.36, 2.72, 10.64], [-15.36, 1.36, 12.55], [-13.44, 0.0, 12.55], [-13.44, 4.07, 14.47], [0.0, 2.72, 14.47], [0.0, 1.36, 16.39], [-13.44, 0.0, 16.39], [-13.44, 4.07, 18.31], [0.0, 2.72, 18.31], [0.0, 1.36, 20.23], [-13.44, 0.0, 20.23], [-13.44, 4.07, 22.15], [-15.36, 2.72, 22.15], [-15.36, 1.36, 24.07], [-13.44, 0.0, 24.07], [-13.43, 4.04, 25.92], [-0.0, 2.74, 25.92], [-15.34, 1.44, 27.84], [-13.44, 0.05, 27.73], [-13.34, 4.16, 29.6], [-0.0, 2.98, 29.6], [-15.35, 2.22, 7.52], [-13.43, 4.58, 7.52], [-7.99, 4.38, 48.48], [-7.36, 2.94, 48.0], [-4.75, 4.35, 48.2], [-5.72, 2.61, 48.11], [-8.25, 1.9, 46.98], [-7.43, 0.05, 46.9], [-10.02, 1.84, 46.8], [-5.37, 0.15, 46.64], [-5.35, 2.85, 45.4], [-9.98, 4.57, 45.26], [-7.44, 2.72, 45.21], [-8.22, 4.64, 45.12], [-5.66, 5.27, 43.88], [-4.87, 1.75, 43.73], [-7.43, 5.33, 43.73], [-7.92, 1.61, 43.57], [-7.92, 4.32, 42.36], [-7.43, 2.62, 42.2], [-4.87, 4.47, 42.19], [-5.66, 2.54, 42.05], [-8.22, 1.92, 40.82], [-7.44, 5.43, 40.67], [-9.99, 1.84, 40.66], [-5.36, 0.14, 40.5], [-5.35, 2.85, 39.29], [-9.99, 4.56, 39.13], [-7.44, 2.71, 39.12], [-8.22, 4.63, 38.98], [-5.66, 5.26, 37.75], [-4.87, 1.75, 37.6], [-7.43, 5.33, 37.59], [-7.92, 1.61, 37.43], [-7.91, 4.32, 36.22], [-7.42, 2.62, 36.08], [-4.86, 4.45, 36.06], [-5.66, 2.53, 35.9], [-8.23, 1.92, 34.7], [-7.42, 0.02, 34.59], [-9.99, 1.84, 34.55], [-5.37, 0.15, 34.27], [-5.39, 2.84, 33.16], [-9.99, 4.55, 33.06], [-7.46, 2.78, 33.08], [-8.24, 4.66, 32.93], [-5.83, 5.1, 31.47], [-5.04, 1.61, 31.59], [-7.65, 0.0, 31.5], [-7.91, 1.71, 31.43], [-13.11, 4.38, 48.48], [-12.48, 2.94, 48.0], [-9.87, 4.35, 48.2], [-10.84, 2.61, 48.11], [-13.38, 1.9, 46.98], [-12.55, 0.05, 46.9], [-15.14, 1.84, 46.8], [-10.49, 0.15, 46.64], [-10.47, 2.85, 45.4], [-15.1, 4.57, 45.26], [-12.56, 2.72, 45.21], [-13.34, 4.64, 45.12], [-10.79, 5.27, 43.88], [-9.99, 1.75, 43.73], [-12.55, 5.33, 43.73], [-13.04, 1.61, 43.57], [-13.04, 4.32, 42.36], [-12.55, 2.62, 42.2], [-9.99, 4.47, 42.19], [-10.78, 2.54, 42.05], [-13.34, 1.92, 40.82], [-12.56, 5.43, 40.67], [-15.11, 1.84, 40.66], [-10.48, 0.14, 40.5], [-10.47, 2.85, 39.29], [-15.11, 4.56, 39.13], [-12.56, 2.71, 39.12], [-13.34, 4.63, 38.98], [-10.78, 5.26, 37.75], [-9.99, 1.75, 37.6], [-12.55, 5.33, 37.59], [-13.04, 1.61, 37.43], [-13.02, 4.32, 36.23], [-12.55, 2.62, 36.08], [-10.0, 4.46, 36.07], [-10.79, 2.55, 35.92], [-13.34, 1.94, 34.68], [-12.58, 0.01, 34.56], [-15.11, 1.87, 34.55], [-10.5, 0.16, 34.36], [-10.46, 2.86, 33.2], [-15.1, 4.61, 33.05], [-12.55, 2.72, 33.0], [-13.31, 4.63, 32.86], [-10.65, 5.14, 31.52], [-10.01, 1.95, 31.4], [-12.52, 5.31, 31.46], [-12.86, 1.56, 31.32], [-2.87, 4.38, 48.48], [-2.24, 2.94, 48.0], [-14.99, 4.35, 48.2], [-0.6, 2.61, 48.11], [-3.13, 1.9, 46.98], [-2.31, 0.05, 46.9], [-4.9, 1.84, 46.8], [-0.25, 0.15, 46.64], [-0.23, 2.85, 45.4], [-4.86, 4.57, 45.26], [-2.32, 2.72, 45.21], [-3.1, 4.64, 45.12], [-0.54, 5.27, 43.88], [-15.11, 1.75, 43.73], [-2.31, 5.33, 43.73], [-2.79, 1.61, 43.57], [-2.79, 4.32, 42.36], [-2.31, 2.62, 42.2], [-15.11, 4.47, 42.19], [-0.54, 2.54, 42.05], [-3.1, 1.92, 40.82], [-2.32, 5.43, 40.67], [-4.87, 1.84, 40.66], [-0.24, 0.14, 40.5], [-0.23, 2.85, 39.29], [-4.87, 4.56, 39.13], [-2.31, 2.71, 39.12], [-3.1, 4.63, 38.98], [-0.54, 5.26, 37.75], [-15.11, 1.75, 37.6], [-2.31, 5.33, 37.59], [-2.79, 1.61, 37.43], [-2.81, 4.33, 36.2], [-2.31, 2.62, 36.06], [-15.1, 4.46, 36.09], [-0.55, 2.56, 35.94], [-3.1, 1.93, 34.65], [-2.28, 5.43, 34.52], [-4.85, 1.84, 34.52], [-0.19, 0.15, 34.47], [-0.24, 2.9, 33.2], [-4.89, 4.52, 32.96], [-2.28, 2.76, 32.91], [-3.16, 4.64, 32.74], [-0.57, 0.06, 31.85], [-15.02, 1.75, 31.49], [-2.23, 0.05, 31.49], [-3.03, 1.62, 31.27]], "relaxed_positions_A": [[-11.51, 1.35, 8.74], [-9.59, 0.02, 8.74], [-9.59, 4.08, 10.64], [-11.52, 2.72, 10.64], [-11.52, 1.36, 12.55], [-9.6, 0.0, 12.55], [-9.6, 4.07, 14.47], [-11.52, 2.72, 14.47], [-11.52, 1.36, 16.39], [-9.6, 0.0, 16.39], [-9.6, 4.07, 18.31], [-11.52, 2.72, 18.31], [-11.52, 1.36, 20.23], [-9.6, 0.0, 20.23], [-9.6, 4.07, 22.15], [-11.52, 2.72, 22.15], [-11.52, 1.36, 24.07], [-9.6, 0.0, 24.07], [-9.58, 4.07, 26.04], [-11.5, 2.72, 26.01], [-11.54, 1.34, 27.91], [-9.64, 5.41, 28.01], [-9.4, 4.49, 30.19], [-11.91, 2.36, 30.01], [-11.51, 2.22, 7.52], [-9.59, 4.58, 7.52], [-7.67, 1.35, 8.74], [-5.75, 0.02, 8.74], [-5.75, 4.08, 10.64], [-7.67, 2.72, 10.64], [-7.68, 1.36, 12.55], [-5.76, 0.0, 12.55], [-5.76, 4.07, 14.47], [-7.68, 2.72, 14.47], [-7.68, 1.36, 16.39], [-5.76, 0.0, 16.39], [-5.76, 4.07, 18.31], [-7.68, 2.72, 18.31], [-7.68, 1.36, 20.23], [-5.76, 0.0, 20.23], [-5.76, 4.07, 22.15], [-7.68, 2.72, 22.15], [-7.68, 1.36, 24.07], [-5.76, 0.0, 24.07], [-5.79, 4.07, 26.02], [-7.68, 2.66, 26.05], [-7.69, 1.31, 28.03], [-5.75, 5.33, 28.02], [-5.64, 3.94, 30.03], [-7.74, 2.7, 29.98], [-7.67, 2.22, 7.52], [-5.75, 4.58, 7.52], [-3.83, 1.35, 8.74], [-1.91, 0.02, 8.74], [-1.91, 4.08, 10.64], [-3.83, 2.72, 10.64], [-3.84, 1.36, 12.55], [-1.92, 0.0, 12.55], [-1.92, 4.07, 14.47], [-3.84, 2.72, 14.47], [-3.84, 1.36, 16.39], [-1.92, 0.0, 16.39], [-1.92, 4.07, 18.31], [-3.84, 2.72, 18.31], [-3.84, 1.36, 20.23], [-1.92, 0.0, 20.23], [-1.92, 4.07, 22.15], [-3.84, 2.72, 22.15], [-3.84, 1.36, 24.07], [-1.92, 0.0, 24.07], [-1.93, 4.06, 25.94], [-3.88, 2.73, 25.99], [-3.89, 1.34, 27.89], [-1.92, 0.13, 27.72], [-1.94, 4.23, 29.57], [-3.48, 2.57, 29.84], [-3.83, 2.22, 7.52], [-1.91, 4.58, 7.52], [-15.35, 1.35, 8.74], [-13.43, 0.02, 8.74], [-13.43, 4.08, 10.64], [-15.36, 2.72, 10.64], [-15.36, 1.36, 12.55], [-13.44, 0.0, 12.55], [-13.44, 4.07, 14.47], [0.0, 2.72, 14.47], [0.0, 1.36, 16.39], [-13.44, 0.0, 16.39], [-13.44, 4.07, 18.31], [0.0, 2.72, 18.31], [0.0, 1.36, 20.23], [-13.44, 0.0, 20.23], [-13.44, 4.07, 22.15], [-15.36, 2.72, 22.15], [-15.36, 1.36, 24.07], [-13.44, 0.0, 24.07], [-13.44, 4.05, 25.93], [0.0, 2.73, 25.93], [-15.34, 1.46, 27.86], [-13.44, 0.05, 27.75], [-13.34, 4.16, 29.62], [0.0, 2.98, 29.65], [-15.35, 2.22, 7.52], [-13.43, 4.58, 7.52], [-7.98, 4.39, 48.52], [-7.35, 2.95, 48.04], [-4.74, 4.36, 48.24], [-5.71, 2.62, 48.15], [-8.25, 1.9, 47.02], [-7.42, 0.06, 46.94], [-10.01, 1.85, 46.84], [-5.36, 0.16, 46.68], [-5.34, 2.86, 45.44], [-9.98, 4.58, 45.3], [-7.43, 2.73, 45.25], [-8.22, 4.65, 45.16], [-5.66, 5.27, 43.92], [-4.86, 1.76, 43.77], [-7.42, 5.34, 43.77], [-7.91, 1.62, 43.61], [-7.91, 4.33, 42.4], [-7.42, 2.63, 42.24], [-4.86, 4.47, 42.23], [-5.65, 2.55, 42.08], [-8.21, 1.93, 40.86], [-7.43, 5.43, 40.71], [-9.98, 1.85, 40.7], [-5.35, 0.15, 40.54], [-5.34, 2.86, 39.33], [-9.98, 4.57, 39.17], [-7.43, 2.72, 39.16], [-8.21, 4.64, 39.02], [-5.65, 5.27, 37.79], [-4.86, 1.76, 37.64], [-7.42, 5.34, 37.63], [-7.91, 1.62, 37.47], [-7.9, 4.33, 36.27], [-7.42, 2.63, 36.12], [-4.85, 4.47, 36.08], [-5.66, 2.54, 35.94], [-8.23, 1.93, 34.75], [-7.41, 0.04, 34.62], [-9.98, 1.86, 34.58], [-5.36, 0.15, 34.31], [-5.38, 2.85, 33.2], [-9.98, 4.56, 33.08], [-7.45, 2.81, 33.11], [-8.23, 4.68, 32.96], [-5.82, 5.11, 31.5], [-5.04, 1.62, 31.63], [-7.65, 0.03, 31.51], [-7.9, 1.75, 31.47], [-13.1, 4.39, 48.52], [-12.47, 2.95, 48.04], [-9.86, 4.36, 48.24], [-10.83, 2.62, 48.15], [-13.37, 1.9, 47.02], [-12.54, 0.06, 46.94], [-15.13, 1.85, 46.84], [-10.48, 0.16, 46.68], [-10.46, 2.86, 45.44], [-15.1, 4.58, 45.3], [-12.55, 2.73, 45.25], [-13.34, 4.65, 45.16], [-10.78, 5.27, 43.92], [-9.98, 1.76, 43.77], [-12.54, 5.34, 43.77], [-13.03, 1.62, 43.61], [-13.03, 4.33, 42.4], [-12.54, 2.63, 42.24], [-9.98, 4.47, 42.23], [-10.77, 2.55, 42.08], [-13.34, 1.93, 40.86], [-12.55, 5.43, 40.71], [-15.1, 1.85, 40.7], [-10.47, 0.15, 40.54], [-10.47, 2.86, 39.33], [-15.1, 4.57, 39.17], [-12.55, 2.72, 39.16], [-13.33, 4.64, 39.02], [-10.77, 5.27, 37.79], [-9.98, 1.76, 37.64], [-12.54, 5.34, 37.63], [-13.03, 1.62, 37.47], [-13.01, 4.33, 36.27], [-12.54, 2.63, 36.11], [-9.99, 4.47, 36.1], [-10.78, 2.55, 35.97], [-13.34, 1.94, 34.73], [-12.57, 0.02, 34.59], [-15.1, 1.87, 34.59], [-10.49, 0.17, 34.39], [-10.45, 2.88, 33.25], [-15.09, 4.61, 33.08], [-12.54, 2.72, 33.02], [-13.3, 4.63, 32.89], [-10.64, 5.12, 31.54], [-10.03, 1.93, 31.44], [-12.52, 5.3, 31.47], [-12.83, 1.56, 31.36], [-2.86, 4.39, 48.52], [-2.23, 2.95, 48.04], [-14.99, 4.36, 48.24], [-0.59, 2.62, 48.15], [-3.13, 1.9, 47.02], [-2.3, 0.06, 46.94], [-4.89, 1.85, 46.84], [-0.24, 0.16, 46.68], [-0.22, 2.86, 45.44], [-4.86, 4.58, 45.3], [-2.31, 2.73, 45.25], [-3.09, 4.65, 45.16], [-0.54, 5.27, 43.92], [-15.1, 1.76, 43.77], [-2.3, 5.34, 43.77], [-2.79, 1.62, 43.61], [-2.79, 4.33, 42.4], [-2.3, 2.63, 42.24], [-15.11, 4.47, 42.23], [-0.53, 2.55, 42.08], [-3.09, 1.93, 40.86], [-2.31, 5.43, 40.71], [-4.86, 1.85, 40.7], [-0.23, 0.15, 40.54], [-0.22, 2.86, 39.33], [-4.86, 4.57, 39.17], [-2.31, 2.72, 39.16], [-3.09, 4.64, 39.02], [-0.53, 5.27, 37.79], [-15.1, 1.76, 37.64], [-2.3, 5.34, 37.63], [-2.79, 1.62, 37.47], [-2.79, 4.34, 36.25], [-2.3, 2.63, 36.09], [-15.09, 4.47, 36.12], [-0.54, 2.57, 35.98], [-3.09, 1.93, 34.69], [-2.27, 5.44, 34.53], [-4.84, 1.85, 34.55], [-0.18, 0.16, 34.51], [-0.23, 2.91, 33.26], [-4.88, 4.53, 32.98], [-2.26, 2.76, 32.92], [-3.15, 4.64, 32.77], [-0.57, 0.06, 31.9], [-15.0, 1.76, 31.53], [-2.23, 0.05, 31.5], [-3.03, 1.63, 31.29]], "largest_force_eV_per_A": 0.041}, "notes_on_the_results": {"warnings": ["Alone, the slab of Si has states deep in its gap, as a face that isn't fully reconstructed does. Its bare levels, the dipole and the work may therefore be far from a real surface's, and so may the line-up where the crystals hardly bond."]}, "run_times": ["structure search with the learned potential PET-MAD and D3 (248 atoms): 511 s on 16 vCPUs (Intel Xeon).", "r²SCAN+rVV10 potentials and edges of a bulk crystal in our DFT code, 2 runs (2 to 16 atoms): 5 s each on 16 vCPUs (AMD EPYC, Intel Xeon).", "HSE06 band edges of a bulk crystal in our DFT code, 2 runs (2 to 16 atoms): 6 to 12 s each on 16 vCPUs (Intel Xeon).", "r²SCAN+rVV10 relaxation of a slab in our DFT code, 5 runs (104 to 248 atoms): 93 to 1,627 s each on 16 vCPUs (AMD EPYC, Intel Xeon).", "r²SCAN+rVV10 single point of a slab in our DFT code, 5 runs (104 to 248 atoms): 32 to 257 s each on 16 vCPUs (AMD EPYC, Intel Xeon)."]}